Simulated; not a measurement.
{"formula": "V3PtBe8", "space_group": "P3m1", "property": "Bader charges", "method": {"name": "r²SCAN, with Bader's analysis of the density", "program": "our DFT code", "known_error": "In our tests on over 100 crystals, our DFT code's and VASP's mean charges of an element differed by 0.01 e in the median, and by about 0.3 e at most, in perchlorates, where our DFT code's match a calculation with all the electrons."}, "notes": ["Sites are numbered by element in the order of the structure's list, and are given only where an element's atoms differ by 0.05 e or more.", "A Bader charge is not an oxidation state: in a salt it's usually smaller, and in an alloy it also counts how the atoms share the space.", "Our own script averages the atoms' charges, and gives any maximum of the density on a bond between two like atoms of a non-metal or metalloid to those atoms.", "Electrons between the atoms, as in an electride, count as an atom's unless the density has a maximum there.", "The values leave out spin–orbit coupling.", "The remaining notes are on the crystal's structure and ground state.", "r²SCAN can give a metal moments that are too large, or that the real one lacks, and can choose the wrong order."], "caution": "Some of these results are doubtful; see the notes after them.", "structure": {"cell": {"a": 4.344, "c": 7.15}, "sites": [["V", "1a", 0, 0, 0], ["V", "1a", 0, 0, 0.3639], ["V", "1b", "1/3", "2/3", 0.4897], ["Pt", "1b", "1/3", "2/3", 0.8606], ["Be", "1c", "2/3", "1/3", 0.4358], ["Be", "1c", "2/3", "1/3", 0.9325], ["Be", "3d", 0.4981, 0.5019, 0.183], ["Be", "3d", 0.836, 0.164, 0.68]], "relaxed_in": "r²SCAN", "starting_structure": "a guess, made by putting other elements into another crystal's structure, and relaxing or resizing it with learned potentials"}, "values": {"mean_charges_e": {"V": 0.61, "Pt": -3.28, "Be": null}, "charges_of_unlike_sites_e": {"V1": 0.73, "V2": 0.56, "V3": 0.54}, "mean_basin_volumes_Å3": {"V": 11.3, "Pt": 26.5, "Be": 5.6}, "electrons_outside_the_atoms_per_formula_unit": null}, "ground_state": {"method": "r²SCAN", "program": "our DFT code", "energy_above_hull_meV_per_atom": 0, "magnetic_order": "ferrimagnetic"}, "notes_on_the_results": {"notes": ["The density has maxima away from the nuclei, whose 3.13 electrons per formula unit belong to no atom.", "Some are so faint that a small change of the density could remove them. Be has +0.57 e with them and about +0.18 without, so its charge is not settled.", "The basins leave out 10% of the cell, where the density is under 0.001 electrons per bohr³ or belongs to no atom."]}, "run_times": {"this_property": ["Our DFT code, r²SCAN single point with Bader charges (12 atoms, 972 k-points, spin-polarised): 81 s on 16 vCPUs (Intel Xeon)."]}}